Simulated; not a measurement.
{"material": "Fm-3m ScSb(100) on P6₃/mmc MoTe₂(0001)", "family": "metals on semiconductors and insulators", "design": {"substrate": "MoTe2", "film": "ScSb", "fit": 1}, "method": "One abrupt interface between two stoichiometric slabs in vacuum, at 0 K, with the film strained to the substrate. Indices are on the axes of each space group's standard setting. Each crystal was relaxed beforehand in r²SCAN+rVV10 in VASP. The learned potential PET-MAD ranked its faces and endings, and with D3 chose the arrangement, and but for magnetic metals and some other magnets set the film's thinning and inner displacements and each slab's far face, which DFT holds as they are. r²SCAN+rVV10 in our DFT code (PAW, 480 eV, dipole correction) relaxed up to 6 Å on each side of the interface, and the same atoms of each slab alone, for up to three pairs of endings. The values are those of the pair with the highest work of separation less the cost of its two cuts, which is the potential's less what the bare slabs gain in DFT. Band edges are those of the unstrained bulk crystals in HSE06, plus any spin–orbit shift from r²SCAN in VASP, lined up by the atoms' potentials in each slab's middle, and followed to the interface along any field there.", "check_against_measurements": {"summary": "The barriers were compared with published measurements on 249 pairs, whatever face was measured and with a pair's two barriers related by its measured gap, and were 0.45 eV off for electrons and 0.53 for holes (root mean square), with the largest misses on wide gaps. Their differences between two substrates under one metal beat predicting none, though for electrons only narrowly without the gaps of over 5 eV, but those between two metals on one substrate didn't: they were 0.44 eV off against 0.38, though 70% of those measured at 0.2 eV or more had the right sign. The works were compared with those of 62 pairs, mostly from liquid drops on ceramics or glass and then raised by 28% (the median by which the solid metals' calculated surface energies exceed their liquids' measured surface tensions), and were 0.76 J/m² too high on average, most of all on nitrides, SiC and diamond, and their differences were worse than predicting none (1.04 against 0.54 J/m²). The dipole is unchecked. Where two metals' barriers were calculated to differ by 0.65 eV or more, the measured difference was typically a third of that, so a ranking of metals is the calculation's, and may not hold in real contacts. The 25 electron barriers that were calculated at 0.6 eV or less, with 1.5 eV or more for holes, were 0.5 eV too low on average. About a fifth of the library was added after this comparison: most of its magnets, ordered alloys and semimetals, every crystal of over 24 atoms, and those with Pr, Nd or a noble gas. Eleven electron barriers with those metals, seven of them Cr's, were then 0.77 eV off, or 0.43 without Cr on BN, which was 2.2 eV too low. Three more were stopped unfinished.", "properties": {"electron barrier": {"bar": "missed, with an error in a change of substrate of 0.63 eV, against a bar of 0.40 and 1.31 for predicting no change", "least_change_taken_as_resolved": "0.65 eV"}, "hole barrier": {"bar": "missed, with an error in a change of substrate of 0.80 eV, against a bar of 0.40 and 1.71 for predicting no change", "least_change_taken_as_resolved": "0.8 eV"}}, "failed": {"a barrier's change between two metals on one substrate": "an error of 0.44 eV, against a bar of 0.40 and 0.38 for predicting no change", "work of separation": "an error in a change of 1.04 J/m², against a bar of 0.45 and 0.54 for predicting no change"}}, "known_limit": "Against measurements of liquid metals on crystals with a gap, this method's works of separation did worse than predicting no change. They are those of ideal, clean faces, and can be many times the measured ones, above all on diamond, SiC and nitrides.", "warnings": ["Nothing tests how far the two crystals would react in time, or whether this interface could be grown. Other faces, endings or oxygen contents can give very different values."], "substrate": {"formula": "MoTe2", "space_group": "P6_3/mmc", "lattice_lengths_A": [3.546, 3.546, 14.239], "face": "(0001)", "cells_in_the_ending": 1, "outer_planes_before_relaxing": "Te, Mo at 1.8 Å", "on_the_relaxed_bare_face": "each element's outermost atom lies at a depth of 0.0 Å for Te and 1.8 Å for Mo", "hse06_gap_eV": 1.21, "r2scan_rvv10_gap_without_spin_orbit_coupling_eV": 0.9, "spin_orbit_coupling_included": true, "bare_ionisation_energy_eV": 5.14, "bare_electron_affinity_eV": 3.93}, "film": {"formula": "ScSb", "space_group": "Fm-3m", "lattice_lengths_A": [5.872, 5.872, 5.872], "face": "(100)", "cells_in_the_ending": 1, "outer_planes_before_relaxing": "ScSb, ScSb at 2.9 Å", "on_the_relaxed_bare_face": "each element's outermost atom lies at a depth of 0.0 Å for Sb and 0.3 Å for Sc", "note": "The lattice lengths are the unstrained crystal's, and the bare levels the strained film's.", "bare_work_function_eV": 4.28}, "fit": "3 cells of ScSb(100) on 5 of MoTe₂(0001), with [001] along [1-100], in 54.4 Å² and 84 atoms; the film is strained by +4.6% and +0.7% in the plane and −0.8% along its normal", "values": {"electron_barrier_eV": 0.3, "hole_barrier_eV": 0.91, "work_of_separation_J_per_m2": 0.33, "shortest_distance_across_A": 3.76, "interface_dipole_eV": 0.05}, "standard_errors": {}, "definitions": {"electron_barrier_eV": "The substrate's conduction edge less the Fermi level.", "hole_barrier_eV": "The Fermi level less the substrate's valence edge.", "work_of_separation_J_per_m2": "The energy to part the interface into two relaxed slabs, with the film still strained.", "shortest_distance_across_A": "The shortest distance between an atom of the substrate and one of the film.", "interface_dipole_eV": "How far joining raises the film's levels against the substrate's, from where a common vacuum level puts them."}, "search": ["the learned potential PET-MAD, with D3's dispersion, relaxed 32 placings, and has a work of separation of 0.46 J/m² for this one", "MoTe₂ ends, before relaxing and in one cell of its face, in Te, Mo at 1.8 Å", "ScSb ends, before relaxing and in one cell of its face, in ScSb, ScSb at 2.9 Å"], "other_endings": [], "bonding": "shortest distance across 3.76 Å (Sb–Te, the film's atom first); contacts within 1.17 times their covalent radii and 0.7 Å of both atoms' shortest: none", "structure": {"cell_A": [[0.0, 6.142, 0.0], [-8.865, -3.071, 0.0], [0.0, 0.0, 50.4]], "symbols": "Te Mo Te Te Mo Te Te Mo Te Te Mo Te Te Mo Te Te Mo Te Te Mo Te Te Mo Te Te Mo Te Te Mo Te Te Mo Te Te Mo Te Te Mo Te Te Mo Te Te Mo Te Te Mo Te Te Mo Te Te Mo Te Te Mo Te Te Mo Te Sc Sb Sc Sb Sc Sb Sc Sb Sc Sb Sc Sb Sc Sb Sc Sb Sc Sb Sc Sb Sc Sb Sc Sb", "substrate_atoms": 60, "positions_from_the_learned_potential_A": [[-5.32, 1.02, 6.64], [-7.1, 2.05, 8.43], [-5.32, 1.02, 10.22], [-7.09, 2.05, 13.7], [-5.32, 1.02, 15.49], [-7.09, 2.05, 17.29], [-5.32, 1.02, 20.82], [-7.09, 2.05, 22.61], [-5.32, 1.02, 24.41], [-7.08, 2.02, 27.89], [-5.3, 0.99, 29.68], [-7.06, 2.01, 31.48], [-1.78, 1.02, 6.64], [-3.55, 2.05, 8.43], [-1.78, 1.02, 10.22], [-3.55, 2.05, 13.7], [-1.77, 1.02, 15.49], [-3.55, 2.05, 17.29], [-1.77, 1.02, 20.82], [-3.55, 2.05, 22.61], [-1.77, 1.02, 24.41], [-3.53, 2.03, 27.9], [-1.75, 1.03, 29.69], [-3.54, 2.03, 31.49], [-3.55, 4.09, 6.64], [-5.33, -1.02, 8.43], [-3.55, 4.09, 10.22], [-5.32, -1.02, 13.7], [-3.55, 4.09, 15.49], [-5.32, -1.02, 17.29], [-3.55, 4.09, 20.82], [-5.32, -1.02, 22.61], [-3.55, 4.09, 24.41], [-5.3, -1.06, 27.89], [-3.52, 4.08, 29.69], [-5.31, -1.07, 31.48], [-7.1, -2.05, 6.64], [-0.01, 2.05, 8.43], [-7.1, -2.05, 10.22], [0.0, 2.05, 13.7], [-7.09, -2.05, 15.49], [0.0, 2.05, 17.29], [-7.09, -2.05, 20.82], [0.0, 2.05, 22.61], [-7.09, -2.05, 24.41], [-8.85, -1.03, 27.9], [-7.08, -2.08, 29.69], [-8.83, -1.03, 31.49], [-0.0, 4.09, 6.64], [-1.78, 5.12, 8.43], [-0.01, 4.09, 10.22], [-1.77, 5.12, 13.7], [0.0, 4.09, 15.49], [-1.77, 5.12, 17.29], [0.0, 4.09, 20.82], [-1.77, 5.12, 22.61], [0.0, 4.09, 24.41], [-1.75, 5.12, 27.9], [-8.85, 1.02, 29.69], [-1.76, 5.13, 31.5], [-7.86, 3.36, 43.5], [-7.86, 0.28, 43.76], [-7.86, 0.28, 40.77], [-7.86, 3.35, 40.69], [-7.86, 3.37, 37.76], [-7.86, 0.29, 37.86], [-7.86, 0.28, 35.03], [-7.86, 3.38, 34.82], [-4.91, 0.29, 43.5], [-4.91, 3.35, 43.76], [-4.91, 3.35, 40.77], [-4.91, 0.28, 40.69], [-4.9, 0.3, 37.76], [-4.91, 3.37, 37.86], [-4.91, 3.39, 35.03], [-4.9, 0.34, 34.83], [-1.95, 3.36, 43.5], [-1.95, 0.28, 43.76], [-1.95, 0.28, 40.77], [-1.95, 3.35, 40.69], [-1.95, 3.35, 37.75], [-1.95, 0.28, 37.85], [-1.95, 0.23, 35.01], [-1.95, 3.32, 34.81]], "relaxed_positions_A": [[-5.32, 1.02, 6.64], [-7.1, 2.05, 8.43], [-5.32, 1.02, 10.22], [-7.09, 2.05, 13.7], [-5.32, 1.02, 15.49], [-7.09, 2.05, 17.29], [-5.32, 1.02, 20.82], [-7.09, 2.05, 22.61], [-5.32, 1.02, 24.41], [-7.08, 2.04, 27.86], [-5.3, 1.01, 29.65], [-7.07, 2.02, 31.44], [-1.78, 1.02, 6.64], [-3.55, 2.05, 8.43], [-1.78, 1.02, 10.22], [-3.55, 2.05, 13.7], [-1.77, 1.02, 15.49], [-3.55, 2.05, 17.29], [-1.77, 1.02, 20.82], [-3.55, 2.05, 22.61], [-1.77, 1.02, 24.41], [-3.53, 2.05, 27.86], [-1.76, 1.05, 29.66], [-3.55, 2.05, 31.45], [-3.55, 4.09, 6.64], [-5.33, -1.02, 8.43], [-3.55, 4.09, 10.22], [-5.32, -1.02, 13.7], [-3.55, 4.09, 15.49], [-5.32, -1.02, 17.29], [-3.55, 4.09, 20.82], [-5.32, -1.02, 22.61], [-3.55, 4.09, 24.41], [-5.31, -1.04, 27.86], [-3.53, 4.1, 29.66], [-5.31, -1.06, 31.44], [-7.1, -2.05, 6.64], [-0.01, 2.05, 8.43], [-7.1, -2.05, 10.22], [0.0, 2.05, 13.7], [-7.09, -2.05, 15.49], [0.0, 2.05, 17.29], [-7.09, -2.05, 20.82], [0.0, 2.05, 22.61], [-7.09, -2.05, 24.41], [-8.85, -1.01, 27.87], [-7.08, -2.06, 29.65], [-8.84, -1.0, 31.45], [-0.0, 4.09, 6.64], [-1.78, 5.12, 8.43], [-0.01, 4.09, 10.22], [-1.77, 5.12, 13.7], [0.0, 4.09, 15.49], [-1.77, 5.12, 17.29], [0.0, 4.09, 20.82], [-1.77, 5.12, 22.61], [0.0, 4.09, 24.41], [-1.76, 5.14, 27.87], [-8.86, 1.04, 29.66], [-1.76, 5.16, 31.46], [-7.86, 3.35, 43.58], [-7.86, 0.28, 43.85], [-7.86, 0.27, 40.85], [-7.86, 3.34, 40.77], [-7.86, 3.35, 37.86], [-7.86, 0.28, 37.94], [-7.86, 0.26, 35.1], [-7.86, 3.35, 34.92], [-4.91, 0.28, 43.58], [-4.9, 3.35, 43.85], [-4.9, 3.34, 40.85], [-4.91, 0.27, 40.77], [-4.9, 0.28, 37.86], [-4.91, 3.35, 37.94], [-4.91, 3.37, 35.11], [-4.9, 0.31, 34.92], [-1.95, 3.35, 43.58], [-1.95, 0.28, 43.85], [-1.95, 0.27, 40.85], [-1.95, 3.34, 40.77], [-1.95, 3.34, 37.86], [-1.95, 0.26, 37.93], [-1.95, 0.21, 35.09], [-1.95, 3.3, 34.91]], "largest_force_eV_per_A": 0.019}, "run_times": ["structure search with the learned potential PET-MAD and D3 (84 atoms): 78 s on 16 vCPUs (AMD EPYC).", "r²SCAN+rVV10 potentials and edges of a bulk crystal in our DFT code (6 atoms): 4 s on 16 vCPUs (AMD EPYC).", "HSE06 band edges of a bulk crystal in our DFT code (6 atoms): 31 s on 16 vCPUs (Intel Xeon).", "r²SCAN+rVV10 relaxation of a slab in our DFT code, 3 runs (24 to 84 atoms): 30 to 187 s each on 16 vCPUs (AMD EPYC).", "r²SCAN+rVV10 single point of a slab in our DFT code, 3 runs (24 to 84 atoms): 25 to 213 s each on 16 vCPUs (AMD EPYC, Intel Xeon)."]}